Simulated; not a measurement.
{"film": "amorphous InGaZnO₄", "defect": "one F in place of an O", "series": "F atoms in place of O in amorphous InGaZnO₄, from site to site", "method": "Plane-wave PAW DFT in our DFT code, at the one k-point (¼, ¼, ¼) and at the film's own fixed lattice. r²SCAN found the structures, with the middle of a smooth cutoff at 330 eV in the searches and then at 540 eV. HSE06, DD-PBE0 and HISS are single points at those structures, at 510 eV. DD-PBE0 has 1/ε∞ = 0.276 of exact exchange, by the film's calculated ε∞, and HISS is a double range-separated hybrid. An even number of electrons was relaxed without spin, and then tested for a lower magnetic state in r²SCAN, but not in the hybrids. \"HSE06, relaxed\" is no single point, but has each structure converged again in HSE06. At each charge DFT relaxed starting structures about the site. Where a first round of those gave a form of the wanted sort, with an even number of electrons, a learned potential proposed more. The lowest form of that sort was taken, which needn't be the lowest in the cell. Where hops were searched, it then settled, step by step, into any lower minimum that it reaches with its charge kept, either over less than 0.2 eV or, if that minimum is no hop away, by a way no higher than its lowest hop. The film wasn't annealed about it. At +1 it's the ion F⁻ at the chosen O's site, or within 2.5 Å of it. At −1, r²SCAN searched for a form that traps two further electrons on metals, of which one lies within 4.2 Å of that site or of the ion. Where there is none, or the level (+1/−1) lies over the conduction edge, it's a shallow donor as far as this search shows, and any such trap is at most metastable. Its starts had the ion at or beside its site, so that form and level are for an ion that has had no time to diffuse away. Parting into a neutral vacancy and a distant ion is often lower, and is estimated apart, where both were calculated. That adds the vacancy's formation energy to that of the added ion that is its cell's lowest in r²SCAN, with no interaction or barrier. Charge 0 wasn't searched, since all three traps of one electron that we tested gave it to the band in a larger cell. A hop moves the defect by over 1.5 Å, or changes which anions are bonded to each other. It keeps its charge all the way, and in r²SCAN has a barrier back of at least 0.15 eV. Ways on which the charge leaves for a band weren't aimed at, and don't count. A move of under 2.5 Å counts only if the ion both loses a metal and gains one. Changing places with an O was hardly searched. A hop may only cross the void that it's in, and leaving that can take several times as much, so the lowest doesn't show how mobile it is. Its hops were aimed at places between the film's atoms. Most leave its own site vacant, though an O may move in. Those by way of a second vacancy, which may be far lower, weren't searched. A hop's barrier is r²SCAN's highest saddle over the start, with no zero-point energy or correction for images. Where it has several, those within 0.1 eV of that one were tested too, and some lower ones, as where its prefactor is large. Its rate adds the waiting time over any of them that lengthens the wait by a quarter or more in some method. An untested one may still be the slowest. A rate is along that one way, and counts no time in any minimum but the start. A hop's end may fall further. A single hop may be undone, so these aren't the activation energies of diffusion. Climbing-image nudged elastic bands (NEBs) ran towards the likeliest neighbouring minima. A saddle was sought at each hump, and any that converged was relaxed down both sides, until saddles, or NEBs with no hump, joined the two ends, or a few rounds had run. The lowest hops found are given, with each sort of end in turn. Rates are from harmonic transition-state theory with quantum modes and no thermal expansion, times Skodje and Truhlar's tunnelling factor for a parabolic barrier. A prefactor is one saddle's rate divided by exp(−barrier/kT), so it includes the zero-point energy, which the barrier leaves out. Every method's rate has r²SCAN's prefactor, in which any other mode within 15 cm⁻¹ of zero counts as 15. The modes are the whole cell's, at the lower cutoff. Structures and charges are r²SCAN's. A way that was still unjoined after a few rounds of NEBs was dropped, unless those put it under every joined hop, in which case more were run. In, Ga and Zn count as bonded to O, F or N within 2.65, 2.35 and 2.5 Å, and to Cl within 0.35 more. Two anions are bonded within 2.1 Å, or 2.3 with Cl. A metal's count of O leaves out an added O₂. Its bond to O is broken or made if it passes that length by 0.15 Å on both sides.", "film's_making": "The film is modelled by 8 cubic, periodic and stoichiometric cells of 168 atoms, with no surface and no hydrogen of their own. A learned potential cooled each from a melt, at 10 K/ps from 1,900 to 700 K, at no pressure. r²SCAN relaxed the cells to zero pressure, though a cube keeps a shear stress of about 1 GPa, and aged them: it put a vacancy (neutral, and +2) or a proton at each O, or a hydride beside each metal atom, relaxed, undid that and relaxed again, and kept any form that was over 0.04 eV lower with no O–O or metal–metal bond. A wider search can still find lower ones. A sputtered or ALD film isn't made so, and its structure may differ.", "known_errors": "At 14 sites of seven such defects in two compositions, r²SCAN's search was repeated with about twice the starts and paths. Two, of F and Cl in an O's place, found lower starts and hadn't ended. Of the others' 14 lowest barriers, eight stayed within 0.05 eV, and six fell, by 3 to 23%, so a lower hop is often missed. Converged again in cells four times as large, in r²SCAN at the lower cutoff, 13 barriers moved by 0.06 eV (root mean square; 4% of their mean), and one of them by about 20%. Another, which moves 26 atoms, didn't converge there. At the same structures, 94 r²SCAN barriers, none of them O₂'s, differed in VASP by 0.05 eV (root mean square; 4% of their mean), and the oxide ion's by 9%. Against the RPA at the same structures, 131 barriers of F, Cl, N₂ and the oxide ion differed by 8% in r²SCAN, 4% in HSE06, 5% in DD-PBE0 and 14% in HISS (root mean squares, over their mean of 1.3 eV). These defects' prefactors weren't tested, and nor was the harmonic approximation.", "lab_check": "We know of no measured barrier or rate that is surely this defect's, so these values are unchecked.", "cell": {"atoms": "In24 Ga24 Zn24 O96", "side_Å": 12.93, "film's_density_g/cm³": 5.84}, "site": "cell 2, site 148 (In2GaZn), an O that was chosen at random, apart from its cell's others", "charges": [{"charge": "+1", "start": {"it_is": "a fluoride ion", "its_anions": [{"atom": "F", "its_metals_(and_how_many_O_each_has)": "Ga at 1.98 Å (4 O), In at 2.35 Å (5 O), In at 2.36 Å (5 O)", "Bader_charge_e": -0.8}]}, "search": "36 relaxations at neighbouring places, 29 NEBs and 28 saddles, some of which may be the same", "hops": [{"hop": "F moves to another place", "its_move_Å": 3.67, "its_metals": {"kept": "none", "lost": "In2Ga", "gained": "InGaZn"}, "from_its_site_at_the_start_and_the_end_Å": [0.2, 3.8], "an_O_ends_within_1_Å_of_where_it_was": false, "saddles_on_the_way": 3, "film's_change": {"furthest_move": "F by 3.67 Å", "move_over_0.5_Å": "1 F, 5 O, 1 Ga, 1 Zn and 2 In", "bonds_broken": "1 In–O, 1 Ga–O and 3 Zn–O", "bonds_made": "1 In–O, 3 Ga–O and 2 Zn–O"}, "saddle": {"its_unstable_mode_moves_most": "F", "its_anions": [{"atom": "F", "its_metals_(and_how_many_O_each_has)": "Zn at 2.03 Å (3 O), In at 2.63 Å (5 O)", "Bader_charge_e": -0.81}], "atoms_within_3.5_Å_of_the_moving_F_xyz": "F 0.00 0.00 0.00; Zn -0.07 1.12 1.69; O 1.08 2.14 -0.87; O -1.21 -0.52 2.18; In 2.48 0.78 -0.42; In -2.54 -0.94 0.64; O -1.52 -2.25 -0.85; Ga 0.49 1.70 -2.53; O 2.79 -1.29 -0.71; In -1.18 -1.42 -2.76; O -0.46 3.02 1.46; Zn -0.26 -2.34 2.45; O 1.97 0.38 -2.74; Zn 0.33 -3.29 -0.84; O 1.45 1.16 2.92", "imaginary_wavenumber_cm⁻¹": 141}, "end": {"it_is": "a fluoride ion", "its_anions": [{"atom": "F", "its_metals_(and_how_many_O_each_has)": "Zn at 2.13 Å (3 O), In at 2.26 Å (5 O), Ga at 2.27 Å (4 O)", "Bader_charge_e": -0.8}]}, "end_over_the_start_eV": {"r²SCAN": 1.35, "HSE06": 1.4, "DD-PBE0": 1.42, "HISS": 1.59, "HSE06, relaxed": 1.38}, "barrier_eV": {"r²SCAN": 1.82, "HSE06": 1.82, "DD-PBE0": 1.85, "HISS": 2.0, "HSE06, relaxed": 1.8}, "barrier's_range_across_methods": {"eV": 0.19, "percent_of_their_mean": 10}, "zero-point_change_eV": -0.05, "rates": {"100 °C": {"prefactor_THz": 270.0, "log10_of_the_rate_per_second": {"r²SCAN": -10.2, "HSE06": -10.2, "DD-PBE0": -10.5, "HISS": -12.5, "HSE06, relaxed": -9.9}, "range_in_decades": 2.6}, "250 °C": {"prefactor_THz": 240.0, "log10_of_the_rate_per_second": {"r²SCAN": -3.2, "HSE06": -3.2, "DD-PBE0": -3.4, "HISS": -4.8, "HSE06, relaxed": -3.0}, "range_in_decades": 1.8}, "400 °C": {"prefactor_THz": 230.0, "log10_of_the_rate_per_second": {"r²SCAN": 0.7, "HSE06": 0.7, "DD-PBE0": 0.5, "HISS": -0.6, "HSE06, relaxed": 0.8}, "range_in_decades": 1.4}}}], "barriers_of_the_other_hops_that_were_found,_in_r²SCAN_at_the_lower_cutoff_eV": [2.42, 3.41, 3.63], "notes": ["While its hops were searched, it settled 0.07 eV under the first search's lowest form, in r²SCAN, and they start from there."]}], "note_on_the_runs": "A run of rough relaxations has up to four, with the time of all and the steps of the longest.", "run_times": ["rough r²SCAN relaxations of a search, in our DFT code, 10 runs (168 atoms): 298 to 2,880 s each on 4 vCPUs (AMD EPYC, Intel Xeon).", "rough r²SCAN bands, with their saddles and descents, in our DFT code, 29 runs (168 atoms): 136 to 4,330 s each on 4 vCPUs (AMD EPYC, Intel Xeon).", "r²SCAN saddle search and single point, in our DFT code (168 atoms): 377 s on 8 vCPUs (Intel Xeon).", "single points in HSE06, DD-PBE0, HISS, with the search for lower states, in our DFT code, 2 runs (168 atoms): 40 to 43 s each on one H100.", "HSE06 saddle search and single point, in our DFT code (168 atoms): 30 s on one H100.", "r²SCAN relaxation and single point, in our DFT code (168 atoms): 510 s on 8 vCPUs (Intel Xeon).", "HSE06 relaxation and single point, in our DFT code (168 atoms): 24 s on one H100.", "the whole cell's rough r²SCAN force constants, by finite differences, in our DFT code, 2 runs (168 atoms): 211 to 214 s each on one H100."]}